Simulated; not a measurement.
{"material": "NbB2", "structure_type": "space group P6/mmm", "space_group": "P6/mmm (191)", "method": "Plane-wave PAW DFT, on a perfect, fully ordered crystal. r²SCAN, PBEsol and RPBE each relaxed it at 0 K within its space group, and searched its primitive cell for a lower electronic or magnetic state. Each keeps its own lattice. The main method is r²SCAN, whose lattice and moments any further method takes, with no such search. Spin–orbit coupling is left out unless it's named. The values are thermal means at 295 K over the interpolated bands' Fermi surface, of both spins. ρλ is the resistivity times the mean free path if every state has the same path, and at equal specularity and reflection a lower one usually means that walls and grain boundaries cost less. Its mean is that of the mean conductivity. The ballistic conductance is per area of the named plane. Sheets are counted in the double-zone scheme where the space group sticks bands together. These values have no lab check of their own.", "conventional_cell_by_method": {"r²SCAN": {"a_A": 3.1021, "c_A": 3.3231}, "PBEsol": {"a_A": 3.0958, "c_A": 3.2882}, "RPBE": {"a_A": 3.1237, "c_A": 3.342}}, "primitive_cell_in_r²SCAN": {"vectors_A": [[3.1021, 0.0, 0.0], [-1.5511, 2.6865, 0.0], [0.0, 0.0, 3.3231]], "fractional_sites": [["Nb", 0.0, 0.0, 0.0], ["B", 0.3333, 0.6667, 0.5], ["B", 0.6667, 0.3333, 0.5]]}, "by_method": {"r²SCAN": {"rho_lambda_1e-16_ohm_m2": {"along a": 6.1, "along c": 5.88, "mean": 6.03}, "ballistic_conductance_1e15_S_m2": {"(0001)": 1.26, "(10-10)": 1.24, "(11-20)": 1.25, "(10-11)": 1.24, "mean over all planes": 1.24}, "area_of_both_spins_per_A2": 50.7, "mean_speed_1e5_m_s": 9.25, "states_per_eV_and_atom": 0.332}, "PBEsol": {"rho_lambda_1e-16_ohm_m2": {"along a": 6.13, "along c": 5.83, "mean": 6.03}, "ballistic_conductance_1e15_S_m2": {"(0001)": 1.27, "(10-10)": 1.23, "(11-20)": 1.24, "(10-11)": 1.24, "mean over all planes": 1.24}, "area_of_both_spins_per_A2": 50.7, "mean_speed_1e5_m_s": 8.96, "states_per_eV_and_atom": 0.339}, "RPBE": {"rho_lambda_1e-16_ohm_m2": {"along a": 6.18, "along c": 6.03, "mean": 6.13}, "ballistic_conductance_1e15_S_m2": {"(0001)": 1.24, "(10-10)": 1.22, "(11-20)": 1.23, "(10-11)": 1.22, "mean over all planes": 1.22}, "area_of_both_spins_per_A2": 49.9, "mean_speed_1e5_m_s": 8.61, "states_per_eV_and_atom": 0.356}, "r²SCAN with spin–orbit coupling": {"rho_lambda_1e-16_ohm_m2": {"along a": 6.14, "along c": 5.88, "mean": 6.05}, "ballistic_conductance_1e15_S_m2": {"(0001)": 1.26, "(10-10)": 1.23, "(11-20)": 1.24, "(10-11)": 1.24, "mean over all planes": 1.24}, "area_of_both_spins_per_A2": 50.5, "mean_speed_1e5_m_s": 9.21, "states_per_eV_and_atom": 0.332}, "LAK": {"rho_lambda_1e-16_ohm_m2": {"along a": 6.03, "along c": 5.87, "mean": 5.97}, "ballistic_conductance_1e15_S_m2": {"(0001)": 1.27, "(10-10)": 1.25, "(11-20)": 1.26, "(10-11)": 1.25, "mean over all planes": 1.26}, "area_of_both_spins_per_A2": 51.2, "mean_speed_1e5_m_s": 9.34, "states_per_eV_and_atom": 0.33}, "TASK": {"rho_lambda_1e-16_ohm_m2": {"along a": 6.24, "along c": 5.88, "mean": 6.12}, "ballistic_conductance_1e15_S_m2": {"(0001)": 1.26, "(10-10)": 1.21, "(11-20)": 1.22, "(10-11)": 1.22, "mean over all planes": 1.23}, "area_of_both_spins_per_A2": 50.0, "mean_speed_1e5_m_s": 9.62, "states_per_eV_and_atom": 0.318}, "HSE06": {"rho_lambda_1e-16_ohm_m2": {"along a": 6.07, "along c": 5.94, "mean": 6.03}, "ballistic_conductance_1e15_S_m2": {"(0001)": 1.26, "(10-10)": 1.24, "(11-20)": 1.25, "(10-11)": 1.24, "mean over all planes": 1.24}, "area_of_both_spins_per_A2": 50.7, "mean_speed_1e5_m_s": 10.3, "states_per_eV_and_atom": 0.295}}, "mean_rho_lambda": {"range_across_methods_as_percent_of_their_mean": 2.6, "over_copper's_in_the_same_functional": {"r²SCAN": 0.917, "PBEsol": 0.924, "RPBE": 0.886, "r²SCAN with spin–orbit coupling": 0.919, "LAK": 0.906, "TASK": 0.931, "HSE06": 0.916}}, "sheets_in_r²SCAN_at_0_K_with_at_least_1_percent_of_the_area": [{"copies": 1, "form": "open", "percent_of_the_area": 72.0, "mean_speed_1e5_m_s": 9.82}, {"copies": 1, "form": "closed, around electrons", "percent_of_the_area": 16.0, "mean_speed_1e5_m_s": 6.17}, {"copies": 1, "form": "closed, around electrons", "percent_of_the_area": 3.1, "mean_speed_1e5_m_s": 10.9}, {"copies": 6, "form": "closed, around electrons", "percent_of_the_area": 8.2, "mean_speed_1e5_m_s": 9.2}], "percent_of_the_projected_states_within_0.1_eV_of_the_Fermi_level_in_r²SCAN": {"Nb p": 1, "Nb d": 74, "B s": 1, "B p": 24}, "run_times": ["r²SCAN relaxation of the crystal, with a search for lower electronic states, in the DFT code (3 atoms): 16 s on 32 vCPUs (AMD EPYC).", "PBEsol relaxation of the crystal, with a search for lower electronic states, in the DFT code (3 atoms): 13 s on 32 vCPUs (AMD EPYC).", "RPBE relaxation of the crystal, with a search for lower electronic states, in the DFT code (3 atoms): 36 s on 32 vCPUs (Intel Xeon).", "r²SCAN Fermi surface, in the DFT code (3 atoms): 8 s on 16 vCPUs (AMD EPYC).", "PBEsol Fermi surface, in the DFT code (3 atoms): 5 s on 16 vCPUs (AMD EPYC).", "RPBE Fermi surface, in the DFT code (3 atoms): 7 s on 16 vCPUs (AMD EPYC).", "r²SCAN with spin–orbit coupling Fermi surface, in the DFT code (3 atoms): 35 s on 16 vCPUs (Intel Xeon).", "LAK Fermi surface, in the DFT code (3 atoms): 18 s on 16 vCPUs (Intel Xeon).", "TASK Fermi surface, in the DFT code (3 atoms): 5 s on 16 vCPUs (AMD EPYC).", "HSE06 Fermi surface, in the DFT code (3 atoms): 9 s on 16 vCPUs (AMD EPYC)."]}